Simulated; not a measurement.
{"property": "segregation of a dopant, solute or vacancy to a planar fault", "host": "TiN", "host_structure": "rock-salt", "fault": "coherent twin boundary through the cations on (1 1 1)", "guest": "W on a site of Ti", "series": ["Guests on sites of Ti at the coherent twin boundary through the cations on (1 1 1) in rock-salt TiN"], "definition": "A segregation energy is that of the cell with the guest at a site, less that with it at the reference, 7.4 Å from the fault's middle. A negative one means that the fault binds the guest. The crystal is mirrored across the boundary.", "method": "r²SCAN, with plane waves and PAW, in a fixed periodic cell of 252 sites, in which the faults lie 17 Å apart and the guest 9.0 Å from its images. The learned potential PET-MAD, which knows no charge, relaxed 12 starts, with the guest or its neighbours pushed off each site. r²SCAN relaxed every atom, from each ideal site, keeping each start's symmetry. The plane waves faded out smoothly about a cutoff of 510 eV, with Gaussian smearing of 0.2 eV, and energies are taken to zero width. It was relaxed on 3×3×1 k-points, and its energy is on 8×8×2. The DFT code's search for lower electronic states ran on each final structure, on the coarser mesh, and included magnetic ones. PBEsol and RPBE repeated the main sites as single points on r²SCAN's structures, at 480 and 480 eV. The structures were scaled by 0.993 for PBEsol and 1.010 for RPBE, which brings the pure host to that functional's own volume. There is no spin–orbit coupling, and no vibration or temperature. Neighbours are listed out to 2.58 Å, or to 1.22 times the nearest one's distance if that is more. The guest was also pushed 0.3 Å and relaxed again, at the twin's own site along the normal and both ways in the plane, and at the farthest site along the normal.", "known_errors": "These segregation energies haven't been checked against measurements. Wider or longer cells, or denser k-meshes, moved the energies of ten substitutional solutes in nonmagnetic elemental metals by 0.005 eV (5%) on average, and at most by 0.02. Larger cells weren't tried in compounds. A search with three times the starts and no symmetry changed one of 13 cases drawn at random, none of them an interstitial, by over 0.01 eV. That was Ni in TiN, by 0.06, which can leave its site in several directions. A metal's expansion is an estimate, corrected by the finer mesh's stress and a guessed stiffness, and can differ by 0.05 Å from its relaxed structure's.", "doubts": ["Some of these results are doubtful; see the notes after them."], "segregation_energy_on_the_site_nearest_the_fault's_middle_eV": {"r2SCAN": -0.73, "PBEsol": -0.66, "RPBE": -0.636}, "agreement": "The methods agree on the sign. They span 0.094, or 14% of their mean size.", "sites": [{"height_ang": 0.0, "segregation_energy_eV": {"r2SCAN": -0.73, "PBEsol": -0.66, "RPBE": -0.636}, "r2SCAN": {"without_the_guest": {"neighbours_ang": "6 N at 2.159", "bader_charge_e": 1.68}, "neighbours_ang": "6 N at 2.144", "move_off_the_site_ang": 0.0, "bader_charge_e": 1.58, "segregation_on_the_coarser_mesh_eV": -0.69}}, {"height_ang": -2.48, "segregation_energy_eV": {"r2SCAN": -0.025, "PBEsol": 0.007, "RPBE": -0.015}, "r2SCAN": {"without_the_guest": {"neighbours_ang": "3 N at 2.096, 3 N at 2.116", "bader_charge_e": 1.88}, "neighbours_ang": "3 N at 2.108, 3 N at 2.170", "move_off_the_site_ang": 0.15, "bader_charge_e": 1.76, "segregation_on_the_coarser_mesh_eV": -0.045}}, {"height_ang": -4.94, "segregation_energy_eV": {"r2SCAN": -0.04}, "r2SCAN": {"without_the_guest": {"neighbours_ang": "3 N at 2.113, 3 N at 2.126", "bader_charge_e": 1.82}, "neighbours_ang": "3 N at 2.143, 3 N at 2.160", "move_off_the_site_ang": 0.05, "bader_charge_e": 1.72, "segregation_on_the_coarser_mesh_eV": -0.043}}, {"height_ang": -7.37, "role": "the reference", "stands_at_eV": 0.0, "r2SCAN": {"without_the_guest": {"neighbours_ang": "3 N at 2.111, 3 N at 2.120", "bader_charge_e": 1.83}, "neighbours_ang": "6 N at 2.146", "move_off_the_site_ang": 0.01, "bader_charge_e": 1.76}}], "change_in_the_fault's_energy_for_each_percent_of_those_sites_mJ_per_m2": {"about": "It's an estimate for dilute guests spread at random, with no segregation. One part sums the energies on the 3 atomic planes of Ti nearest the fault, and is uncertain by about 2.5, from the reference alone. The other is from the fault's own stress, as each per cent changes the lattice by +0.018%, taken as alike along all axes.", "r2SCAN": -14.9, "its_parts": {"from_the_sites": -16.1, "from_the_lattice": 1.2}}, "relaxation_volume_at_the_reference_from_the_cell's_pressure_r2SCAN_ang3": 1.0, "clean_fault_r2SCAN": {"energy_mJ_per_m2": 437, "expansion_along_the_normal_ang": 0.09, "volume_for_each_site_ang3": 9.53}, "perfect_crystal_r2SCAN": {"space_group": "Fm-3m (225)", "unstrained_cell_to_which_the_indices_refer": {"a_ang": 4.232, "b_ang": 4.232, "c_ang": 4.232, "alpha": 90.0, "beta": 90.0, "gamma": 90.0}, "bulk_modulus_at_fixed_shape_and_sites_GPa": 296}, "structures_r2SCAN": {"about": "The atoms are those nearest the guest, in Å from it, with z along the fault's normal.", "cell_ang": [[8.978, 0.0, 0.0], [-4.489, 7.775, 0.0], [0.0, 0.0, 34.388]], "at_a_height_of_0.0_ang": ["W 0.000 0.000 0.000", "N -1.481 -0.855 -1.294", "N -1.481 -0.855 1.294", "N 0.000 1.710 -1.294", "N 0.000 1.710 1.294", "N 1.481 -0.855 -1.294", "N 1.481 -0.855 1.294", "Ti 1.498 2.574 0.000", "Ti -1.480 -2.585 0.000", "Ti 2.979 0.010 0.000", "Ti 1.480 -2.585 0.000", "Ti -2.979 0.010 0.000", "Ti -1.498 2.574 0.000", "Ti 1.511 0.873 -2.526", "Ti 1.511 0.873 2.526", "Ti 0.000 -1.745 -2.526", "Ti 0.000 -1.745 2.526", "Ti -1.511 0.873 -2.526", "Ti -1.511 0.873 2.526", "N 2.990 1.726 -1.297", "N 2.990 1.726 1.297", "N 0.000 -3.452 -1.297", "N 0.000 -3.452 1.297", "N -2.990 1.726 -1.297", "N -2.990 1.726 1.297", "N 0.000 0.000 -3.711", "N 0.000 0.000 3.711"], "at_the_reference": ["W 0.000 0.000 0.000", "N -1.516 -0.875 -1.241", "N 0.000 1.750 -1.241", "N 1.516 -0.875 -1.241", "N 1.517 0.876 1.242", "N 0.000 -1.751 1.242", "N -1.517 0.876 1.242", "Ti 1.493 2.587 0.004", "Ti -1.494 -2.586 0.004", "Ti 2.987 -0.001 0.004", "Ti 1.494 -2.586 0.004", "Ti -2.987 -0.001 0.004", "Ti -1.493 2.587 0.004", "Ti -1.496 -0.864 2.438", "Ti 0.000 1.727 2.438", "Ti 1.496 -0.864 2.438", "Ti 1.497 0.864 -2.448", "Ti 0.000 -1.728 -2.448", "Ti -1.497 0.864 -2.448", "N 0.000 0.000 -3.660", "N 2.990 1.726 -1.220", "N 0.000 -3.453 -1.220", "N -2.990 1.726 -1.220", "N 2.990 -1.727 1.221", "N 0.000 3.453 1.221", "N -2.990 -1.727 1.221", "N 0.000 0.000 3.673"]}, "notes_on_the_results": {"doubts": ["The two farthest sites differ by 0.040 eV, or 5% of the largest energy near the fault, so the reference is that uncertain."]}, "run_times": ["r²SCAN relaxation of the perfect crystal, in the DFT code (2 atoms): 21 s on 8 vCPUs (AMD EPYC).", "a search of a boundary's structures on the learned potential PET-MAD (28 atoms): 35 s on 16 vCPUs (Intel Xeon).", "r²SCAN relaxation of a fault, with single points of it and of the perfect crystal, in the DFT code (28 atoms): 541 s on 16 vCPUs (AMD EPYC).", "a search of a guest's sites and forms on the learned potential PET-MAD (252 atoms): 90 s on 16 vCPUs (AMD EPYC).", "r²SCAN runs of the wide cell without a guest, in the DFT code, 2 runs (252 atoms): 184 to 843 s each on 16 vCPUs (AMD EPYC, Intel Xeon).", "r²SCAN relaxation and single point of a guest at one site, in the DFT code, 8 runs (252 atoms): 972 to 2,113 s each on 32 vCPUs (AMD EPYC, Intel Xeon).", "PBEsol search for the perfect crystal's volume, in the DFT code (2 atoms): 8 s on 8 vCPUs (AMD EPYC).", "PBEsol single points on r²SCAN's structures, in the DFT code, 3 runs (252 atoms): 1,295 to 2,515 s each on 16 vCPUs (AMD EPYC, AMD EPYC 9755, Intel Xeon).", "RPBE search for the perfect crystal's volume, in the DFT code (2 atoms): 6 s on 8 vCPUs (AMD EPYC).", "RPBE single points on r²SCAN's structures, in the DFT code, 3 runs (252 atoms): 1,276 to 2,400 s each on 16 vCPUs (AMD EPYC, AMD EPYC 9755, Intel Xeon)."]}